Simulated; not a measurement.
{"reaction": "RhF3I3 + HI → RhF2I4 + HF", "what": "Protolysis in the gas: the I of HI takes the place of F on Rh, and that leaves with its H.", "about": "One reaction of two uncharged molecules in the gas. The first is a precursor for atomic layer or chemical vapour deposition, a fragment of one or the product of its earlier exchanges, and the other a co-reactant, etchant, by-product or radical that it may meet. Such reactions run where doses overlap, and are only analogues of those on a surface. The reaction was listed by rule, so the same pair may react faster in another way, and its molecules may never have been made. Each is taken as a monomer, though some, such as BH3 and many of Al's, dimerise. Formulas show which atoms are joined, and no multiple bonds.", "method": {"program": "PySCF 2.15.1, in Gaussian basis sets with density fitting. Elements beyond Kr have scalar-relativistic core potentials, and lighter ones no relativity.", "search": "The learned potential OrbMol-v2 searched each molecule's shapes, conformers and spins. It sought the path from random guesses with the bonds half made, and by drawing the free molecules together, and followed each saddle down on both sides. Isomers of one complex are taken to interconvert freely.", "structures": "The lowest few forms of each molecule and the lowest path's saddles were relaxed in ωB97X-D3(BJ), in def2-TZVP with def2-SVP on C and H. So were that path's intermediates, and the reactants' complex and the deepest one where the potential binds them by over 34 kJ/mol, in one whole spin. That functional also gave the harmonic vibrations (by finite differences), the dipoles, the Mayer bond orders and the Hirshfeld charges, whose free atoms are spherical, spin-restricted Hartree–Fock ones."}, "no_result": "No minimum was found in which RhF3I3 stays as it's written. In ωB97X-D3(BJ) the lowest of its 8 starts relaxed to a form in which a new I–I bond has formed and a ligand has left the Rh. No minimum was found in which RhF2I4 stays as it's written. In ωB97X-D3(BJ) the lowest of its 6 starts relaxed to a form in which a new I–I bond has formed. So no path was sought.", "run_times": ["search over shapes, conformers and spins, with the learned potential OrbMol-v2, 4 runs (2 to 7 atoms): 7 to 38 s each on 4 vCPUs (AMD EPYC, Intel Xeon).", "ωB97X-D3(BJ) relaxations and vibrations, and single points in four functionals, in PySCF, 2 runs (7 atoms): 8,823 to 13,530 s each on 16 vCPUs (AMD EPYC).", "ωB97X-D3(BJ) relaxations and vibrations, and single points in four functionals, in PySCF, 2 runs (2 atoms): 10 to 11 s each on 4 vCPUs (AMD EPYC)."]}